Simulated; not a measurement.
{"property": "how strain changes a point defect's energies", "host": "bixbyite In2O3", "formula": "In2O3", "defect": "Re on a site of In", "symbol": "Re_In", "method": "Plane-wave PAW DFT, in a supercell of 160 sites with one k-point away from Γ, Gaussian smearing of 0.01 eV and no symmetry, at 0 K and without vibrations, dispersion or spin–orbit coupling. Each charge starts from its own lowest site, structure and spin, which a search of many sites, rebonded shapes and random moves had found in r²SCAN and HSE06, without strain. HSE06 relaxed the atoms to 0.005 eV/Å without strain, and to 0.01 at each strain of the series. DD-r²SCAN and r²SCAN each moved the atoms again, without strain. Each method has its own lattice and elastic constants, and its cutoff's middle is 510 eV in HSE06, 570 eV in DD-r²SCAN and 570 eV in r²SCAN. DD-r²SCAN is a dielectric-dependent global hybrid on r²SCAN, whose 23.2% of exact exchange is the inverse of r²SCAN's optical permittivity. Each relaxed cell was searched for lower electronic states, with an open shell's net spin held. A strained one starts from the unstrained structure and magnetic order, so another form may come lower under strain. Dipoles come from the stress less the perfect supercell's, averaged over the defect's own symmetry. Charged formation energies have Kumagai and Oba's correction, with r²SCAN's static permittivity and its slope in the strain. Their dipoles take the band edge's own slope, in place of the program's estimated offset.", "known_error": "Against measurements, and as a share of their mean size, HSE06 missed the volumes of 12 dopants in Si, Ge, GaAs and diamond by 20% on average, the pressure shifts of 16 levels in Si, Ge, GaAs and InP by 19%, and the traceless dipoles of 6 defects in Si and diamond by 26%, with every clear sign right. Most of those levels' shifts are largely the band's own. No other host was checked, and so no oxide or nitride.", "definitions": "Strain and stress are positive in tension. The conventional cell's a lies along x and its b in the plane of x and y, and tensors are listed as xx, yy, zz, yz, xz and xy. The elastic dipole is minus the formation energy's slope in the strain, with the atoms' chemical potentials fixed. The relaxation volume is that energy's slope in the pressure, where 1 Å³ is 6.24 meV/GPa. It's the crystal's change of volume at a fixed number of sites. An atom's listed neighbours are only its nearest, and may leave out bonds that are over about a tenth longer. A charged defect's values depend on where its electrons go, and have the Fermi level tied to the valence band's top unless they name the conduction band. Where a strain splits either edge, dipoles and slopes take its mean, while the series takes the highest valence state and the lowest conduction one. Under biaxial strain the crystal is a film on the named plane with a free face, and under uniaxial stress a bar along the named direction with free sides, both by linear elasticity. Slopes are for the printed orientation under each equivalent plane or direction. The series takes at each sign the one that lowers the energy most, as if the defect could turn. Each charge is oriented and turned by itself, so the difference of two charges' printed slopes needn't be a level's. The values hold only for the printed form and its copies under the host's symmetry. Any form on an unlike site or along an unlike bond wasn't strained, though it can lie close in energy and have slopes of the other sign.", "notes": ["By the search it can also take the charge +4, at which it wasn't strained.", "All the methods share a supercell and k-point that needn't have the host's symmetry. Where an unpaired electron has nearly equal orbitals to choose from, that can pick one or turn the dipole.", "In HSE06 the correction for the charge's images gives +3 Å³ of the relaxation volume of the charge +3, which is less sure for that."], "host_crystal": {"space_group": "Ia-3", "a_b_c_Å": {"HSE06": [10.139, 10.139, 10.139], "DD-r²SCAN": [10.079, 10.079, 10.079], "r²SCAN": [10.157, 10.157, 10.157]}, "volume_per_atom_Å3": {"HSE06": 13.03, "DD-r²SCAN": 12.8, "r²SCAN": 13.1}, "bulk_modulus_GPa": {"HSE06": 171, "DD-r²SCAN": 186, "r²SCAN": 169}, "elastic_constants_in_HSE06_GPa": {"C11": 260, "C12": 127, "C44": 67}, "band_gap_eV": {"HSE06": 2.64, "DD-r²SCAN": 3.67, "r²SCAN": 1.67}, "gap_under_pressure_meV_per_GPa": {"HSE06": 37.1, "DD-r²SCAN": 35.6, "r²SCAN": 33.7}, "dipole_to_add_per_unit_charge_for_the_conduction_band_in_HSE06_eV": [6.3, 6.3, 6.3, 0.0, 0.0, 0.0]}, "states": [{"charge": 3, "net_spin_μB": 1, "structure_in_HSE06": {"point_group_within_0.04_Å": "2", "in_words": "One Re has 4 O at 1.81 to 1.87 Å and 2 O at 2.13 Å, and lies on a site of In, which in the perfect crystal has 6 neighbours at a mean 2.19 Å. The host's other largest moves are O by 0.46 Å and O by 0.45 Å. The largest moments, in μB, are 0.74 on Re.", "nearest_atoms_Å": ["Re 0.00 0.00 0.00", "O 1.31 -1.14 -0.52", "O -1.30 1.14 -0.52", "O -0.99 -0.88 1.32", "O 0.99 0.88 1.32", "O 1.12 1.32 -1.25", "O -1.12 -1.32 -1.25"]}, "Bader_charges_and_volumes_in_HSE06": "Re +2.90 e and 9.9 Å³; the perfect host's In +1.97 e and 12.1 Å³; the perfect host's O -1.32 e and 13.6 Å³", "elastic_dipole_eV": {"HSE06": [2.2, 2.5, 0.5, 0.0, 0.0, 0.3], "DD-r²SCAN": [2.2, 2.2, 0.1, 0.0, 0.0, 0.4], "r²SCAN": [2.6, 2.6, 0.7, 0.0, 0.0, 0.5]}, "relaxation_volume_Å3": {"HSE06": 1.7, "DD-r²SCAN": 1.3, "r²SCAN": 1.9}, "relaxation_volume_with_the_Fermi_level_at_the_conduction_band_Å3": {"HSE06": 19.5, "DD-r²SCAN": 18.4, "r²SCAN": 18.1}, "slopes_of_the_formation_energy": {"meV_per_%_of_biaxial_strain": {"(0 0 1)": {"HSE06": -42, "DD-r²SCAN": -43, "r²SCAN": -45}, "(0 1 0)": {"HSE06": -3, "DD-r²SCAN": 0, "r²SCAN": -7}, "(1 0 0)": {"HSE06": -9, "DD-r²SCAN": -1, "r²SCAN": -7}}, "meV_per_%_of_strain_under_uniaxial_stress": {"[1 1 0]": {"HSE06": -19, "DD-r²SCAN": -20, "r²SCAN": -22}, "[1 -1 0]": {"HSE06": -10, "DD-r²SCAN": -10, "r²SCAN": -9}, "[1 0 -1], [1 0 1]": {"HSE06": -1, "DD-r²SCAN": 0, "r²SCAN": -2}, "[0 1 -1], [0 1 1]": {"HSE06": -3, "DD-r²SCAN": 0, "r²SCAN": -2}}}}, {"charge": 2, "net_spin_μB": 2, "structure_in_HSE06": {"point_group_within_0.04_Å": "2", "in_words": "One Re has 4 O at 1.92 to 1.93 Å and 2 O at 2.11 Å, and lies on a site of In, which in the perfect crystal has 6 neighbours at a mean 2.19 Å. The largest moments, in μB, are 1.49 on Re.", "nearest_atoms_Å": ["Re 0.00 0.00 0.00", "O -1.17 0.63 1.38", "O 1.17 0.63 -1.38", "O -0.88 -1.39 -1.01", "O 0.88 -1.39 1.01", "O -1.32 1.20 -1.12", "O 1.32 1.20 1.12"]}, "Bader_charges_and_volumes_in_HSE06": "Re +2.62 e and 11.0 Å³", "elastic_dipole_eV": {"HSE06": [-3.0, -3.6, -3.1, 0.0, -0.1, 0.0], "DD-r²SCAN": [-3.2, -3.9, -3.2, 0.0, 0.0, 0.0], "r²SCAN": [-2.6, -3.2, -2.5, 0.0, 0.1, 0.0]}, "relaxation_volume_Å3": {"HSE06": -3.0, "DD-r²SCAN": -3.0, "r²SCAN": -2.6}, "relaxation_volume_with_the_Fermi_level_at_the_conduction_band_Å3": {"HSE06": 8.8, "DD-r²SCAN": 8.4, "r²SCAN": 8.2}, "slopes_of_the_formation_energy": {"meV_per_%_of_biaxial_strain": {"(0 0 1)": {"HSE06": 35, "DD-r²SCAN": 39, "r²SCAN": 34}, "(0 1 0)": {"HSE06": 25, "DD-r²SCAN": 25, "r²SCAN": 18}, "(1 0 0)": {"HSE06": 39, "DD-r²SCAN": 39, "r²SCAN": 31}}, "meV_per_%_of_strain_under_uniaxial_stress": {"[1 1 0], [1 -1 0]": {"HSE06": 12, "DD-r²SCAN": 13, "r²SCAN": 11}, "[1 0 -1]": {"HSE06": 8, "DD-r²SCAN": 9, "r²SCAN": 8}, "[1 0 1]": {"HSE06": 10, "DD-r²SCAN": 8, "r²SCAN": 5}, "[0 1 -1], [0 1 1]": {"HSE06": 13, "DD-r²SCAN": 13, "r²SCAN": 11}}}}, {"charge": 1, "net_spin_μB": 3, "structure_in_HSE06": {"point_group_within_0.04_Å": "-3", "in_words": "One Re has 6 O at 2.04 Å, and lies on a site of In, which in the perfect crystal has 6 neighbours at a mean 2.18 Å. The largest moments, in μB, are 2.36 on Re.", "nearest_atoms_Å": ["Re 0.00 0.00 0.00", "O -1.28 -1.33 -0.88", "O 0.88 -1.28 1.33", "O -0.88 1.28 -1.33", "O -1.33 0.88 1.28", "O 1.28 1.33 0.88", "O 1.33 -0.88 -1.28"]}, "Bader_charges_and_volumes_in_HSE06": "Re +2.33 e and 12.2 Å³", "elastic_dipole_eV": {"HSE06": [-4.4, -4.4, -4.4, -0.1, -0.1, 0.1], "DD-r²SCAN": [-4.4, -4.4, -4.4, 0.0, 0.0, 0.0], "r²SCAN": [-3.9, -3.9, -3.9, 0.1, 0.1, -0.1]}, "relaxation_volume_Å3": {"HSE06": -4.1, "DD-r²SCAN": -3.8, "r²SCAN": -3.7}, "relaxation_volume_with_the_Fermi_level_at_the_conduction_band_Å3": {"HSE06": 1.8, "DD-r²SCAN": 1.9, "r²SCAN": 1.7}, "slopes_of_the_formation_energy": {"meV_per_%_of_biaxial_strain": {"(0 0 1), (0 1 0), (1 0 0)": {"HSE06": 45, "DD-r²SCAN": 43, "r²SCAN": 40}}, "meV_per_%_of_strain_under_uniaxial_stress": {"[1 1 0], [1 0 -1], [0 1 -1]": {"HSE06": 14, "DD-r²SCAN": 15, "r²SCAN": 15}, "[1 -1 0], [1 0 1], [0 1 1]": {"HSE06": 16, "DD-r²SCAN": 14, "r²SCAN": 12}}}}], "levels": [{"transition": "(+3/+2)", "above_the_valence_band_eV": {"HSE06": 1.54, "DD-r²SCAN": 1.76, "r²SCAN": 0.95}, "growth_of_its_distance_from_the_valence_band_meV_per_GPa": {"HSE06": -29, "DD-r²SCAN": -26, "r²SCAN": -28}, "growth_of_its_distance_from_the_conduction_band_meV_per_GPa": {"HSE06": 66, "DD-r²SCAN": 62, "r²SCAN": 62}}, {"transition": "(+2/+1)", "notes": ["These charges' lowest forms are different centres, on unlike sites. So this level and its shifts hold only if the defect can move from one to the other."], "above_the_valence_band_eV": {"HSE06": 2.0, "DD-r²SCAN": 2.31, "r²SCAN": 1.44}, "growth_of_its_distance_from_the_valence_band_meV_per_GPa": {"HSE06": -7, "DD-r²SCAN": -5, "r²SCAN": -7}, "growth_of_its_distance_from_the_conduction_band_meV_per_GPa": {"HSE06": 44, "DD-r²SCAN": 41, "r²SCAN": 41}}], "agreement_of_the_methods": "Each of the defect's volumes and slopes has 3 methods. Of the 24 that aren't close to zero, they agree on every sign, and their range is a median 14% of the largest size. They agree on the order of the charges' volumes.", "series_in_HSE06": {"hydrostatic_pressure": {"volume_change_%": [-1.5, 0.0, 1.5], "pressure_GPa": [2.66, 0.0, -2.47], "band_gap_eV": [2.734, 2.637, 2.543], "charge_+3": {"change_in_formation_energy_meV": [27, 0, -32], "the_same_at_the_conduction_band_meV": [317, 0, -316], "mean_distance_from_Re_to_its_4_nearest_O_Å": [1.838, 1.839, 1.84]}, "charge_+2": {"change_in_formation_energy_meV": [-48, 0, 45], "the_same_at_the_conduction_band_meV": [145, 0, -144], "mean_distance_from_Re_to_its_6_nearest_O_Å": [1.98, 1.986, 1.99]}, "charge_+1": {"change_in_formation_energy_meV": [-66, 0, 65], "the_same_at_the_conduction_band_meV": [31, 0, -30], "mean_distance_from_Re_to_its_6_nearest_O_Å": [2.037, 2.043, 2.049]}, "(+3/+2)_above_the_valence_band_eV": [1.465, 1.54, 1.617], "(+2/+1)_between_different_centres_above_the_valence_band_eV": [1.98, 1.998, 2.017]}, "biaxial_strain_on_(0 0 1)_unless_another_is_named": {"strain_%": [-2.0, -1.0, 0.0, 1.0, 2.0], "stress_GPa": [-5.54, -2.7, 0.0, 2.56, 4.99], "volume_change_per_unit_strain": 1.02, "band_gap_eV": [2.72, 2.685, 2.637, 2.558, 2.467], "rise_of_the_valence_top_beyond_its_mean_slope_meV": [38, 15, 0, 13, 33], "charge_+3": {"plane": ["(0 1 0)", "(0 1 0)", null, "(0 0 1)", "(0 0 1)"], "change_in_formation_energy_meV": [96, 44, 0, -16, -25], "the_same_at_the_conduction_band_meV": [343, 187, 0, -254, -536], "mean_distance_from_Re_to_its_4_nearest_O_Å": [1.836, 1.838, 1.839, 1.84, 1.839]}, "charge_+2": {"plane": ["(1 0 0)", "(1 0 0)", null, "(0 1 0)", "(0 1 0)"], "change_in_formation_energy_meV": [-11, -10, 0, 46, 99], "the_same_at_the_conduction_band_meV": [154, 85, 0, -113, -242], "mean_distance_from_Re_to_its_6_nearest_O_Å": [1.979, 1.982, 1.986, 1.989, 1.993]}, "charge_+1": {"change_in_formation_energy_meV": [-54, -30, 0, 57, 120], "the_same_at_the_conduction_band_meV": [29, 18, 0, -23, -51], "mean_distance_from_Re_to_its_6_nearest_O_Å": [2.035, 2.039, 2.043, 2.047, 2.052]}, "(+3/+2)_above_the_valence_band_eV": [1.433, 1.486, 1.54, 1.601, 1.663], "(+2/+1)_between_different_centres_above_the_valence_band_eV": [1.955, 1.978, 1.998, 2.009, 2.019]}, "uniaxial_stress_along_[1 1 0]_unless_another_is_named": {"strain_%": [-1.0, 0.0, 1.0], "stress_GPa": [-1.81, 0.0, 1.74], "volume_change_per_unit_strain": 0.35, "band_gap_eV": [2.654, 2.637, 2.612], "rise_of_the_valence_top_beyond_its_mean_slope_meV": [5, 0, 3], "charge_+3": {"direction": ["[1 0 -1]", null, "[1 1 0]"], "change_in_formation_energy_meV": [16, 0, -13], "the_same_at_the_conduction_band_meV": [65, 0, -89], "mean_distance_from_Re_to_its_4_nearest_O_Å": [1.839, 1.839, 1.838]}, "charge_+2": {"direction": ["[0 1 -1]", null, "[1 0 -1]"], "change_in_formation_energy_meV": [-3, 0, 11], "the_same_at_the_conduction_band_meV": [30, 0, -40], "mean_distance_from_Re_to_its_6_nearest_O_Å": [1.984, 1.986, 1.986]}, "charge_+1": {"direction": ["[1 -1 0]", null, "[1 1 0]"], "change_in_formation_energy_meV": [-10, 0, 16], "the_same_at_the_conduction_band_meV": [6, 0, -9], "mean_distance_from_Re_to_its_6_nearest_O_Å": [2.042, 2.043, 2.045]}, "(+3/+2)_above_the_valence_band_eV": [1.522, 1.54, 1.564], "(+2/+1)_between_different_centres_above_the_valence_band_eV": [1.99, 1.998, 2.003]}}, "run_times": ["HSE06 relaxation and search for lower states of the perfect supercell, in the DFT code (160 atoms): 33 s on one H200.", "HSE06 relaxation and search for lower states, in the DFT code, 3 runs (160 atoms): 36 to 48 s each on one H100.", "HSE06 relaxations and searches for lower states under strain of the perfect supercell, in the DFT code (160 atoms): 53 s on one H100.", "HSE06 relaxations and searches for lower states under strain of the perfect supercell, in the DFT code, 7 runs (160 atoms): 51 to 116 s each on one H200.", "HSE06 relaxations and searches for lower states under strain, in the DFT code, 3 runs (160 atoms): 205 to 281 s each on one H100.", "DD-r²SCAN relaxation and search for lower states of the perfect supercell, in the DFT code (160 atoms): 50 s on one H100.", "DD-r²SCAN relaxation and search for lower states, in the DFT code, 3 runs (160 atoms): 44 to 58 s each on one H100.", "r²SCAN relaxation and search for lower states of the perfect supercell, in the DFT code (160 atoms): 91 s on 16 vCPUs (AMD EPYC).", "r²SCAN relaxation and search for lower states, in the DFT code, 3 runs (160 atoms): 239 to 321 s each on 16 vCPUs (AMD EPYC 9755, Intel Xeon)."]}